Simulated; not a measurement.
{"formula": "LiPdGaO4", "space_group": "Imma", "property": "elastic stiffness", "method": {"name": "r²SCAN, from the stresses under strains of about 1% with the atoms relaxed, at 0 K", "program": "dft", "known_error": "In our tests of r²SCAN on semiconductors and insulators without moments, the bulk modulus was typically 6% from the measured one (167 crystals), and the shear modulus 4%, mostly too high (57)."}, "notes": ["The constants are the independent ones, in Voigt's notation, with x along a and y in the plane of a and b.", "The first three moduli are a polycrystal's, as Hill's means of Reuss's and Voigt's bounds, and they give the sound speeds and the Debye temperature. The hydrostatic bulk modulus is a single crystal's, in the limit of zero pressure. The minimum conductivity is Cahill's estimate of what vibrations alone would carry in the same solid fully disordered, at high temperature, and isn't the crystal's.", "An elastically stable crystal can still have unstable vibrations.", "The remaining notes are on the crystal's structure and ground state.", "In our tests on compounds of Rh, Ir, Pd, Pt or Au with oxygen or a halogen, the gap in r²SCAN was typically 30 to 50% narrower than HSE06's, which may itself be too wide."], "structure": {"cell": {"a": 5.843, "b": 5.982, "c": 8.436}, "sites": [["Li", "4e", 0, 0.25, 0.6392], ["Pd", "4a", 0, 0, 0], ["Ga", "4c", 0.25, 0.25, 0.25], ["O", "8h", 0, 0.0272, 0.2376], ["O", "8i", 0.2284, 0.25, 0.0118]], "relaxed_in": "r²SCAN", "starting_structure": "a guess, made by putting other elements into another crystal's structure, and relaxing or resizing it with learned potentials"}, "values": {"bulk_modulus_GPa": 133, "shear_modulus_GPa": 70.1, "young_modulus_GPa": 179, "poisson_ratio": 0.28, "elastically_stable": true, "elastic_constants_GPa": {"C11": 231, "C12": 64.4, "C13": 91.4, "C22": 249, "C23": 101, "C33": 205, "C44": 86.2, "C55": 80.2, "C66": 50.8}, "density_g_per_cm3": 5.57, "hydrostatic_bulk_modulus_GPa": 133, "bulk_modulus_bounds_GPa": [133, 133], "shear_modulus_bounds_GPa": [68.2, 72.0], "universal_anisotropy_index": 0.29, "bulk_over_shear_modulus": 1.9, "young_moduli_along_x_y_z_GPa": [189, 197, 144], "linear_compressibilities_along_x_y_z_per_TPa": [2.68, 2.29, 2.55], "longitudinal_sound_speed_km_per_s": 6.38, "transverse_sound_speed_km_per_s": 3.55, "mean_sound_speed_km_per_s": 3.95, "debye_temperature_K": 537, "minimum_lattice_thermal_conductivity_W_per_m_K": 1.6}, "ground_state": {"method": "r²SCAN", "program": "dft", "energy_above_hull_meV_per_atom": 0, "magnetic_order": "none"}, "run_times": {"this_property": ["r²SCAN relaxation in a fixed cell for the elastic constants, 7 runs (14 atoms, 5×5×5 k-mesh): from 5 s (2 steps) to 42 s (4 steps) on 16 vCPUs (Intel Xeon), summing to 1.8 min."]}}